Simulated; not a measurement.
{"reaction": "HfCpCl3 + SiH(NH2)3 → HfHCl3 + Si(NH2)3(cyclo[CHCHCHCHCH])", "site": "SiH(NH2)3 stands for a hydride on nitride. The surface is silicon nitride.", "what": "Exchange. It breaks Hf–C and Si–H, and makes Hf–H and Si–C.", "abbreviations": {"Cp": "cyclopentadienyl, C5H5"}, "about": "In area-selective deposition, unwanted growth often starts at a few sites or flaws of the surface that should stay bare. This is one first reaction at such a site, of a precursor, a fragment of one, an inhibitor, a co-reactant or a by-product. The second reactant is a small molecule that stands for one site of a surface, and its other groups only cap the bonds that would go on into the solid. It's free in the gas, so it lacks the solid's stiffness, crowding and neighbouring sites, and a cap that bends round and binds can set a value or a trend. Each molecule is taken as a monomer, though some dimerise, as many of Al's do. The entropies and rates are those of two free molecules, so they don't give a chance of sticking to a surface. The reaction was listed by rule, so the same pair may react faster in another way, and its molecules may never have been made. A complex may be held by a cap, and needn't be the lowest. Formulas show which atoms were joined at the start, and no multiple bonds.", "method": {"program": "PySCF 2.15.1, in Gaussian basis sets with density fitting. Elements beyond Kr have scalar-relativistic core potentials, and lighter ones no relativity.", "search": "The learned potential OrbMol-v2 searched each molecule's shapes, conformers and spins. It sought the path from random guesses with the bonds half made, and by drawing the free molecules together, and followed each saddle down on both sides. Isomers of one complex are taken to interconvert freely.", "structures": "The lowest few forms of each molecule and the lowest path's saddles were relaxed in ωB97X-D3(BJ), in def2-TZVP with def2-SVP on C and H. So were that path's intermediates, and the reactants' complex and the deepest one where the potential binds them by over 34 kJ/mol, in one whole spin. That functional also gave the harmonic vibrations (by finite differences), the dipoles, the Mayer bond orders and the Hirshfeld charges, whose free atoms are spherical, spin-restricted Hartree–Fock ones.", "energies": "Single points on those structures in def2-TZVPD, with no counterpoise correction. ωB97M-V is the main method, and each molecule has the spin that is lowest in it. Open shells are unrestricted, and so is a singlet saddle, pair's complex or molecule with a partly filled d shell, where ωB97X-D3(BJ) finds that lower. Those states were tested for stability only in that functional, from which the others start. The d⁰ molecules of Cr, Ru and Os were tested too, unless a doubt says otherwise, but are taken as open shells only where all four functionals prefer that by 8 kJ/mol or more, since exact exchange favours it. Other singlet molecules are restricted and untested. r²SCAN has no exact exchange, and usually puts barriers too low. Spin–orbit coupling is left out, but for the levels of free O, OH and halogen atoms, which are from separate first-order PBE0 runs in our DFT code.", "CCSD(T)": "On restricted Hartree–Fock orbitals with a frozen core, in def2-TZVPP, plus MP2's change on going to def2-QZVPP. It isn't extrapolated to a complete basis. Transition metals' outer s and p shells, and the d shells of Ga to Br and In to I, are correlated in these valence bases with no counterpoise correction, which overbinds their saddles and complexes (by up to 26 kJ/mol, or 39%, in a few tests in MP2).", "thermal_terms": "Ideal gases at 1 bar, of rigid rotors with unscaled harmonic vibrations, each in one conformer. The entropy of modes under about 100 cm⁻¹ is damped by Grimme's formula. All the methods share these terms.", "rates": "Transition-state theory from the free reactants over each saddle, with Eckart's tunnelling. That is in series with their meeting, as hard spheres 5 Å across, and with the products' parting, by detailed balance with such a meeting (or for a single product, with its falling apart at kT/h). They're forward rates, in the limit of high pressure, with any complex in a steady state. An error of 10 kJ/mol changes one eightfold at 300 °C. The shared entropies' error can be tenfold too, and isn't in the spread."}, "known_errors": ["Against measurements on small molecules, ωB97M-V missed three of our five marks. Its reaction enthalpies are off by 7 kJ/mol on average (8%) in 27 cases with no transition metal, which passed, and by 20 (24%) in 14 with one, which missed. Its 16 rates of abstraction are off threefold on average, which passed. Its 12 other rates are off twentyfold, and their changes between like cases by 106%, which missed. The worst are its only two of transition metals: Ti(NMe2)4 with NH3 is ten million times too slow, for no known reason, and Fe(CO)4 with H2, which changes spin, 20,000 times too fast. Its 20 activation energies are off by 7 kJ/mol (42%), which missed. In that order CCSD(T), which lacks that Ti case, is off by 6%, 16%, elevenfold, eightfold and 21%. Four more cases have no calculated rate. Nearly all the rates are of silanes and germanes, and none is of Mo, W, Ru, Rh or Ir, nor of an exchange between centres, a silylation, an addition to an oxo or a transfer of O.", "In 47 random cases with a rate, most of them small, a separate search from other random starts gave one over ten times higher in 1 (2%), by 300,000 times, and over ten times lower in 2.", "DFT refines only the potential's lowest saddle for a stage, unless that fails. ", "No site's model was checked against a measurement on a surface. So a small difference between two sites may be chance."], "molecules": {"HfCpCl3": {"spin": "singlet", "reacting_bonds": ["Hf–C 2.47 Å, order 0.37; summed over that group's 5 donor atoms, 1.82"], "charges_e": ["Hf +0.56"], "dipole_D": 4.32, "symmetry_number": 1}, "SiH(NH2)3": {"spin": "singlet", "reacting_bonds": ["Si–H 1.49 Å, order 0.95"], "charges_e": ["Si +0.42"], "dipole_D": 1.11, "symmetry_number": 1}, "HfHCl3": {"spin": "singlet", "reacting_bonds": ["Hf–H 1.83 Å, order 0.98"], "charges_e": ["Hf +0.66"], "dipole_D": 0.1, "symmetry_number": 3}, "Si(NH2)3(cyclo[CHCHCHCHCH])": {"spin": "singlet", "reacting_bonds": ["Si–C 1.91 Å, order 0.92"], "charges_e": ["Si +0.45"], "dipole_D": 1.3, "symmetry_number": 1}}, "reaction_enthalpy_at_298_K_kJ_mol": {"ωB97M-V": 189.3, "PW6B95-D3(BJ)": 200.4, "PBE0-D3(BJ)": 188.5, "r²SCAN-D4": 184.7, "CCSD(T)": 196.6, "range": "15.7 kJ/mol, 8% of their mean size", "signs": "agree"}, "of_which_zero_point_kJ_mol": -9.0, "reaction_entropy_at_298_K_J_mol_K": 12.0, "ωB97M-V_reaction_free_energy_at_1_bar_kJ_mol": {"100 °C": 185.0, "200 °C": 183.9, "300 °C": 182.8, "400 °C": 181.7}, "paths": [{"whole_spin": "singlet", "tries": 248, "path": "The lowest found. A lower one may exist.", "stages": [{"saddle_between": "the reactants' complex and the products' complex, by descents in DFT", "imaginary_mode_cm-1": "124i", "enthalpy_over_the_free_reactants_at_298_K_kJ_mol": {"ωB97M-V": 130.1, "PW6B95-D3(BJ)": 121.1, "PBE0-D3(BJ)": 114.3, "r²SCAN-D4": 114.2, "range": "15.9 kJ/mol, 13% of their mean size", "signs": "agree"}, "of_which_zero_point_kJ_mol": 7.4, "entropy_at_298_K_J_mol_K": -218.6, "parting": ["Hf–C 2.55 Å, order 0.38; summed over that group's 5 donor atoms, 0.50", "Si–H 1.62 Å, order 0.55"], "forming": ["Hf–H 2.05 Å, order 0.40", "Si–C 2.15 Å, order 0.67"], "other_bonds_between_the_two": ["Hf–Si 2.95 Å, order 0.27", "Hf–N 2.27 Å, order 0.54"], "charge_on_the_first_reactants_atoms_e": -0.09, "structure_Å": "Hf 0.00 0.00 0.00; C -3.23 2.12 0.81; H -3.41 2.98 1.45; C -3.47 2.04 -0.55; H -3.90 2.85 -1.14; C -2.99 0.77 -1.06; H -3.54 0.23 -1.84; C -2.55 0.04 0.13; H -2.42 -1.05 0.17; C -2.69 0.86 1.24; H -2.44 0.60 2.27; Cl 2.10 0.10 -1.06; Cl 0.50 0.89 2.12; Cl -0.15 -2.35 0.29; N -2.36 2.21 -3.30; H -2.16 2.33 -4.27; H -3.32 2.42 -3.09; Si -1.32 1.25 -2.32; H -0.87 -0.23 -1.84; N -0.49 2.02 -0.91; H 0.35 2.53 -1.17; H -1.07 2.60 -0.31; N -0.10 1.07 -3.53; H 0.06 1.73 -4.27; H 0.68 0.45 -3.40"}], "lowest_complexes_found": [{"what": "the reactants' complex", "enthalpy_over_the_free_reactants_at_298_K_kJ_mol": {"ωB97M-V": -69.0, "PW6B95-D3(BJ)": -75.7, "PBE0-D3(BJ)": -66.5, "r²SCAN-D4": -60.3, "range": "15.4 kJ/mol, 23% of their mean size", "signs": "agree"}, "entropy_at_298_K_J_mol_K": -209.8, "parting": ["Hf–C 2.48 Å, order 0.40; summed over that group's 5 donor atoms, 1.88", "Si–H 1.52 Å, order 0.73"], "forming": ["Hf–H 2.23 Å, order 0.23", "Si–C 4.33 Å, order 0.00"], "other_bonds_between_the_two": ["Hf–Si 2.98 Å, order 0.24", "Hf–N 2.36 Å, order 0.42"], "charge_on_the_first_reactants_atoms_e": -0.25}]}], "rates": {"°C": [100, 200, 300, 400], "log10_rate_constant_cm3_per_molecule_and_s": {"ωB97M-V": [-36.2, -32.1, -29.5, -27.6], "PW6B95-D3(BJ)": [-37.1, -31.4, -28.7, -26.9], "PBE0-D3(BJ)": [-35.4, -30.5, -28.0, -26.4], "r²SCAN-D4": [-34.9, -30.4, -28.0, -26.4], "range": [2.2, 1.7, 1.5, 1.2]}, "ωB97M-V_log10_chance_per_collision": [-26.6, -22.6, -20.0, -18.2], "ωB97M-V_limited_at_300_°C_by": "a saddle", "ωB97M-V_tunnelling_factor_at_the_highest_saddle": [1.0, 1.0, 1.0, 1.0]}, "doubts": ["Some of these results are doubtful; see the notes after them."], "notes_on_the_results": {"doubts": ["The highest saddle is also held by another of the model's groups (Hf–N 2.27 Å, order 0.54). Unless that is a neighbouring group of the site itself, a surface may not offer it, so the saddle may lie too low."]}, "run_times": ["search over shapes, conformers and spins, with the learned potential OrbMol-v2, 4 runs (5 to 20 atoms): 14 to 74 s each on 4 vCPUs (AMD EPYC, Intel Xeon).", "ωB97X-D3(BJ) relaxations and vibrations, and single points in four functionals, in PySCF, 4 runs (5 to 20 atoms): 129 to 1,189 s each on 8 vCPUs (AMD EPYC).", "search for a reaction's path, with the learned potential OrbMol-v2, 2 runs (25 atoms): 1,853 to 1,976 s each on 16 vCPUs (AMD EPYC).", "ωB97X-D3(BJ) saddle search and vibrations, and single points in four functionals, in PySCF (25 atoms): 8,425 s on 16 vCPUs (AMD EPYC).", "ωB97X-D3(BJ) relaxation of a complex, its vibrations, and single points in four functionals, in PySCF (25 atoms): 6,419 s on 16 vCPUs (AMD EPYC).", "CCSD(T) in a triple-zeta basis, and MP2 in that and a quadruple-zeta one, in PySCF, 2 runs (14 to 20 atoms): 2,659 to 5,719 s each on 32 vCPUs (AMD EPYC).", "CCSD(T) in a triple-zeta basis, and MP2 in that and a quadruple-zeta one, in PySCF, 2 runs (5 to 11 atoms): 132 to 273 s each on 8 vCPUs (AMD EPYC)."]}